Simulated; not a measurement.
{"series": "Single impacts of Kr at 25 eV on bare Si(100), with buckled dimers (p(2×2)), along the normal", "what_changes": "the aim", "about": "These values are gathered from the members' own records, and the series may have further members that aren't given here. A pair of members is compared in the methods that have both. The methods disagree on it if two put it in opposite orders, each by more than any stated margin, and it's otherwise too close to tell if one is within that margin. Signs are counted likewise. A percentage is null where the mean size is within the margin. Agreement between methods doesn't show that they're right.", "quantities": [{"quantity": "the share of its energy that the projectile takes away, in %", "methods_and_checks": ["Each value is from one trajectory of a neutral atom into a slab at rest, by Born–Oppenheimer dynamics in VASP in the functional that is named. It hasn't been checked against measurements. The periodic cells are small, which can change what leaves and the damage. Such cells were tested against much larger ones with Ar, on a learned potential. Where either cell lost an atom off its top, both lost as many in about 70%. The counts of broken bonds differed by 28% of their mean. Bonds are judged by distance."], "members": [{"member": "a point 0.1 Å from the highest Si atom", "note": "In r²SCAN: The Kr is reflected, and keeps 2.33 eV (9.3% of its energy). Nothing else leaves within 610 fs. Once relaxed, atoms of the slab that have moved by over 1 Å: 2 Si (the deepest began 4.3 Å beneath the host's top). The furthest move is 1.60 Å. Bonds between its remaining atoms that are broken: 3 Si–Si. New ones: 9 Si–Si (2.34 to 2.62 Å). Its own record lists a doubt.", "r²SCAN": 9.3}, {"member": "point 1 of an evenly scattered sequence", "note": "In r²SCAN: The Kr is reflected, and keeps 3.45 eV (13.8% of its energy). Nothing else leaves within 483 fs. Once relaxed, atoms of the slab that have moved by over 1 Å: 4 Si (the deepest began 3.0 Å beneath the host's top), of which 1 took a like atom's place. The furthest move is 2.02 Å. Bonds between its remaining atoms that are broken: 5 Si–Si. New ones: 9 Si–Si (2.31 to 2.56 Å). Its own record lists a doubt.", "r²SCAN": 13.8}]}, {"quantity": "the projectile's greatest depth beneath the host's highest atom, in Å", "methods_and_checks": ["Each value is from one trajectory of a neutral atom into a slab at rest, by Born–Oppenheimer dynamics in VASP in the functional that is named. It hasn't been checked against measurements."], "members": [{"member": "a point 0.1 Å from the highest Si atom", "note": "Its own record lists a doubt.", "r²SCAN": 1.55}, {"member": "point 1 of an evenly scattered sequence", "note": "Its own record lists a doubt.", "r²SCAN": 1.96}]}, {"quantity": "the greatest kinetic energy of any of the slab's atoms, in eV", "methods_and_checks": ["Each value is from one trajectory of a neutral atom into a slab at rest, by Born–Oppenheimer dynamics in VASP in the functional that is named. It hasn't been checked against measurements."], "members": [{"member": "a point 0.1 Å from the highest Si atom", "note": "Its own record lists a doubt.", "r²SCAN": 13.22}, {"member": "point 1 of an evenly scattered sequence", "note": "Its own record lists a doubt.", "r²SCAN": 2.81}]}, {"quantity": "the potential energy at the step with the greatest force on the projectile, in eV", "methods_and_checks": ["Single points in VASP on structures from one r²SCAN trajectory for each member, counted from the slab at rest and the projectile far away. All the methods share those structures, and what an impact leaves is partly chance, so their agreement doesn't make a jump between members a trend. No such energy has been checked against a measurement."], "members": [{"member": "a point 0.1 Å from the highest Si atom", "note": "Its own record lists a doubt.", "r²SCAN": 5.96, "r²SCAN+rVV10": 5.8, "PBEsol": 5.46, "RPBE": 6.43}, {"member": "point 1 of an evenly scattered sequence", "note": "Its own record lists a doubt.", "r²SCAN": 7.63, "r²SCAN+rVV10": 7.43, "PBEsol": 6.82, "RPBE": 8.08}], "agreement": {"margin": 0.2, "all methods": {"on_each_member's_sign": {"agree": 2, "disagree": 0}, "on_each_pair's_order": {"agree": 1, "disagree": 0}}, "r²SCAN+rVV10 against r²SCAN": {"on_each_member's_sign": {"agree": 2, "disagree": 0}, "on_each_pair's_order": {"agree": 1, "disagree": 0}, "mean_difference": -0.18, "mean_absolute_difference_as_percent_of_the_mean_size": 2.6, "mean_absolute_difference_in_changes_between_members_as_percent_of_their_mean_size": 2.4}, "PBEsol against r²SCAN": {"on_each_member's_sign": {"agree": 2, "disagree": 0}, "on_each_pair's_order": {"agree": 1, "disagree": 0}, "mean_difference": -0.655, "mean_absolute_difference_as_percent_of_the_mean_size": 9.6, "mean_absolute_difference_in_changes_between_members_as_percent_of_their_mean_size": 18.6}, "RPBE against r²SCAN": {"on_each_member's_sign": {"agree": 2, "disagree": 0}, "on_each_pair's_order": {"agree": 1, "disagree": 0}, "mean_difference": 0.46, "mean_absolute_difference_as_percent_of_the_mean_size": 6.8, "mean_absolute_difference_in_changes_between_members_as_percent_of_their_mean_size": 1.2}}}, {"quantity": "the lasting energy of the relaxed slab and of all that left it, in eV", "methods_and_checks": ["Single points in VASP on structures from one r²SCAN trajectory for each member, counted from the slab at rest and the projectile far away. All the methods share those structures, and what an impact leaves is partly chance, so their agreement doesn't make a jump between members a trend. No such energy has been checked against a measurement. The periodic cells are small, which can change what leaves and the damage. Such cells were tested against much larger ones with Ar, on a learned potential. Where either cell lost an atom off its top, both lost as many in about 70%. The counts of broken bonds differed by 28% of their mean. Bonds are judged by distance."], "members": [{"member": "a point 0.1 Å from the highest Si atom", "note": "One k-point couples the damage to its periodic images, so each method's value includes +1.13 eV, by which a shifted 2×2 mesh changes r²SCAN's on the same structures. Its own record lists a doubt.", "r²SCAN": 3.8, "r²SCAN+rVV10": 3.77, "PBEsol": 3.01, "RPBE": 3.79}, {"member": "point 1 of an evenly scattered sequence", "note": "One k-point couples the damage to its periodic images, so each method's value includes +0.74 eV, by which a shifted 2×2 mesh changes r²SCAN's on the same structures. Its own record lists a doubt.", "r²SCAN": 2.16, "r²SCAN+rVV10": 2.09, "PBEsol": 1.49, "RPBE": 2.04}], "agreement": {"margin": 0.3, "all methods": {"on_each_member's_sign": {"agree": 2, "disagree": 0}, "on_each_pair's_order": {"agree": 1, "disagree": 0}}, "r²SCAN+rVV10 against r²SCAN": {"on_each_member's_sign": {"agree": 2, "disagree": 0}, "on_each_pair's_order": {"agree": 1, "disagree": 0}, "mean_difference": -0.05, "mean_absolute_difference_as_percent_of_the_mean_size": 1.7, "mean_absolute_difference_in_changes_between_members_as_percent_of_their_mean_size": 2.4}, "PBEsol against r²SCAN": {"on_each_member's_sign": {"agree": 2, "disagree": 0}, "on_each_pair's_order": {"agree": 1, "disagree": 0}, "mean_difference": -0.73, "mean_absolute_difference_as_percent_of_the_mean_size": 24.5, "mean_absolute_difference_in_changes_between_members_as_percent_of_their_mean_size": 7.3}, "RPBE against r²SCAN": {"on_each_member's_sign": {"agree": 2, "disagree": 0}, "on_each_pair's_order": {"agree": 1, "disagree": 0}, "mean_difference": -0.065, "mean_absolute_difference_as_percent_of_the_mean_size": 2.2, "mean_absolute_difference_in_changes_between_members_as_percent_of_their_mean_size": 6.7}}}]}